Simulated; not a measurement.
{"series": "Thermal ALD on ScSi(010) from Sc(acac)3", "what_changes": "the co-reactant", "about": "These values are gathered from the members' own records, and the series may have further members that aren't given here. A pair of members is compared in the methods that have both. The methods disagree on it if two put it in opposite orders, each by more than any stated margin, and it's otherwise too close to tell if one is within that margin. Signs are counted likewise. A percentage is null where the mean size is within the margin. Agreement between methods doesn't show that they're right.", "quantities": [{"quantity": "the width of the film's window of self-limited growth up to 400 °C, in K (25 for each temperature in it)", "methods_and_checks": ["Our own mean-field simulations of thermal ALD on one face of the film, every 25 °C from 50 to 650 °C, with rate constants from plane-wave DFT: rev-vdW-DF2's structures and vibrations, and each functional's single points. Doses are 10 Pa of the precursor for 2 s and 100 Pa of each co-reactant for 10 s. optB88-vdW is close kin to rev-vdW-DF2, and RPBE has no dispersion, which can give a molecule a false barrier to landing. The model has only the film's own surface and buries free carbon only where a quantity says so, so it can miss the decomposition that ends a real window. It assumes that by-products never return, so that an uphill cycle can run, that a dose of Si or B limits itself, and that just one layer of a compound film can react in a cycle, and mixes freely. It also assumes that H and a co-reactant's own species don't crowd the precursor's, though in DFT's layers they do. Many windows rest on that, so a note gives rev-vdW-DF2's value with shared crowding where it differs. Each cycle has its own list of steps, whose choice can change a carbon-bearing precursor's growth hundreds of times, and decide whether there is any. A full layer can jam, since a step's products need their whole size in it, which can give a false lack of growth. Growth can be very sensitive to those sizes: making one residue 7% smaller cut one cycle's a hundredfold, and giving fragments that differ only in H their own sizes, in place of one, moved some onsets by over 200 K, in several functionals alike. Growth counts as the film's where it's near its composition, the precursor doesn't go on depositing with its residues, and no one foreign solid stays favoured, with over one atom a nm² of its foreign elements on the face, through all the doses (in unlimited growth, the precursor's) of the last cycle, or of most of the last ones where they swing. One usually is after some dose, so a real film may be impure. Growth doesn't count as self-limited where a longer dose of the precursor, or of a co-reactant with Al or Zn, was found to raise the deposit steeply, to several layers. All four functionals put every checked deposition from a halide, a carbonyl or RuO4 too far uphill, by about half of its enthalpy's mean size, so a lack of growth, or etching, may be false even where they agree. This model missed our pass mark against published processes (70% of each outcome right, and temperatures within 50 K, better than guessing their median and 75% in order). So did an earlier version, whose cases guided its changes. It ran at its own doses, on flat faces, and is fitted to no case, but wasn't built blind to any. Growth counted, self-limited or not, at any temperature that the paper tried, unless one foreign solid stayed favoured. The figures are rev-vdW-DF2's. Its new cases are too few for a pass. Of 6 processes that grew the metal, it grew it in 3, but all of those are just old cases with one more dose. In 6 that grew an oxide or a nitride, it grew no metal, but nothing else either. For 7 precursors, its temperatures of decomposition were a mean 219 K from the published ones (42% of the absolute temperature; +162 K with its sign), or 120 K (23%; +40 K) if their carbon can become graphite, against 85 K for guessing their median. Many of the published ones are only upper bounds, and one is disputed. On the old cases, which are no test of the changes, it grew the metal in 19 of the 24 that did (RPBE in 4, and rev-vdW-DF2 in 2 if every adsorbate crowds every other), and wrongly in 3 of the 11 that didn't. It was off by 78 K (16%; +58 K) in 18 lowest reported temperatures of growth, against 47 K for guessing, and by 267 K (50%; +255 K) in 8 of decomposition, or 126 K (24%; +37 K) with graphite, against 86 K. Temperatures outside 50 to 650 °C count as those ends, and without graphite 9 of the 15 precursors didn't decompose below 650 °C. Most of the processes that grew the metal burn the ligands of Ru, Rh or Ir, and none confirms the model's growth from a chloride, or of a silicide or an aluminide. The model also missed our pass mark on published processes for Co, Cu, Ni, Pt, W and four nitrides, with no silicide or aluminide among them. They were listed beforehand, but the model was then changed after runs on closely related cycles, and a few weren't calculated. In rev-vdW-DF2 it grew the metal in 13 of 15 that did (7 if every adsorbate crowds every other, and 4 in RPBE), though two of those were only a Cu precursor's own decomposition. The count stayed at 13 until more of nitrogen's steps were added, which made it 14, but that came after these results had been seen, so the gain is no test. It grew the metal in just 2 of 12 more that had been set aside as poorer tests. It grew a conducting nitride in 2 of 10 that did, and only from 450 °C. Of 28 that gave an oxide, another nitride or nothing, it wrongly grew the conductor in 11 (4 with that crowding), and nothing in 14. With O₂ or O₃ as the only co-reactant, all 12 processes of Co, Cu, Ni and W really gave oxides, but it gave the metal in 7. It was off by a mean 122 K (23% of the absolute temperature; +89 K with its sign) in 11 lowest reported temperatures of growth, most of all on the nitrides, against 79 K for guessing their median. In 11 temperatures of decomposition, many only bounds and none on Cu or Ni, it was off by 264 K (51%; +264 K), or 135 K (26%; +84 K) with graphite, against 66 K. Those figures count as 650 °C the 2 that didn't grow below that, and the 7 that didn't decompose (1 with graphite)."], "members": [{"member": "Si2Cl6 and then H2", "note": "As the precursor lands, a ligand already lets go of much of its hold on the metal, so its binding includes that, and its first barriers aren't those of the whole molecule. Whether a search finds such a form is partly chance, and can make similar precursors' binding differ by over 2 eV. The precursor's carbon has no sink in the model's main runs, so any that stays shuts the face, and limits the growth by assumption. A lack of deposition by the precursor alone, or a window's upper end, is therefore no sign that it's stable. In the other limit, if its carbon can also become graphite with no barrier, which may be too easy, the precursor alone still stops up to 650 °C in rev-vdW-DF2. Other residues, or fragments that don't reach bare C, can still shut the face, so that is no sign of stability either. Near or below the simulated amounts of O*, DFT's layers rebuild the face or react, so their saturation is unsure, and a real face may go on reacting.", "rev-vdW-DF2": 0.0, "r²SCAN+rVV10": 0.0, "optB88-vdW": 0.0, "RPBE": 0.0}, {"member": "Si2H6", "note": "As the precursor lands, a ligand already lets go of much of its hold on the metal, so its binding includes that, and its first barriers aren't those of the whole molecule. Whether a search finds such a form is partly chance, and can make similar precursors' binding differ by over 2 eV. The precursor's carbon has no sink in the model's main runs, so any that stays shuts the face, and limits the growth by assumption. A lack of deposition by the precursor alone, or a window's upper end, is therefore no sign that it's stable. In the other limit, if its carbon can also become graphite with no barrier, which may be too easy, the precursor alone still stops up to 650 °C in rev-vdW-DF2. Other residues, or fragments that don't reach bare C, can still shut the face, so that is no sign of stability either.", "rev-vdW-DF2": 0.0, "r²SCAN+rVV10": 0.0, "optB88-vdW": 0.0, "RPBE": 0.0}, {"member": "Si3H8", "note": "As the precursor lands, a ligand already lets go of much of its hold on the metal, so its binding includes that, and its first barriers aren't those of the whole molecule. Whether a search finds such a form is partly chance, and can make similar precursors' binding differ by over 2 eV. The precursor's carbon has no sink in the model's main runs, so any that stays shuts the face, and limits the growth by assumption. A lack of deposition by the precursor alone, or a window's upper end, is therefore no sign that it's stable. In the other limit, if its carbon can also become graphite with no barrier, which may be too easy, the precursor alone still stops up to 650 °C in rev-vdW-DF2. Other residues, or fragments that don't reach bare C, can still shut the face, so that is no sign of stability either.", "rev-vdW-DF2": 0.0, "r²SCAN+rVV10": 0.0, "optB88-vdW": 0.0, "RPBE": 0.0}, {"member": "SiCl4 and then H2", "note": "As the precursor lands, a ligand already lets go of much of its hold on the metal, so its binding includes that, and its first barriers aren't those of the whole molecule. Whether a search finds such a form is partly chance, and can make similar precursors' binding differ by over 2 eV. The precursor's carbon has no sink in the model's main runs, so any that stays shuts the face, and limits the growth by assumption. A lack of deposition by the precursor alone, or a window's upper end, is therefore no sign that it's stable. In the other limit, if its carbon can also become graphite with no barrier, which may be too easy, the precursor alone still stops up to 650 °C in rev-vdW-DF2. Other residues, or fragments that don't reach bare C, can still shut the face, so that is no sign of stability either. Near or below the simulated amounts of Cl* and O*, DFT's layers rebuild the face or react, so their saturation is unsure, and a real face may go on reacting.", "rev-vdW-DF2": 0.0, "r²SCAN+rVV10": 0.0, "optB88-vdW": 0.0, "RPBE": 0.0}, {"member": "SiH2Cl2", "note": "As the precursor lands, a ligand already lets go of much of its hold on the metal, so its binding includes that, and its first barriers aren't those of the whole molecule. Whether a search finds such a form is partly chance, and can make similar precursors' binding differ by over 2 eV. The precursor's carbon has no sink in the model's main runs, so any that stays shuts the face, and limits the growth by assumption. A lack of deposition by the precursor alone, or a window's upper end, is therefore no sign that it's stable. In the other limit, if its carbon can also become graphite with no barrier, which may be too easy, the precursor alone still stops up to 650 °C in rev-vdW-DF2. Other residues, or fragments that don't reach bare C, can still shut the face, so that is no sign of stability either.", "rev-vdW-DF2": 0.0, "r²SCAN+rVV10": 0.0, "optB88-vdW": 0.0, "RPBE": 0.0}, {"member": "SiH2I2", "note": "As the precursor lands, a ligand already lets go of much of its hold on the metal, so its binding includes that, and its first barriers aren't those of the whole molecule. Whether a search finds such a form is partly chance, and can make similar precursors' binding differ by over 2 eV. The precursor's carbon has no sink in the model's main runs, so any that stays shuts the face, and limits the growth by assumption. A lack of deposition by the precursor alone, or a window's upper end, is therefore no sign that it's stable. In the other limit, if its carbon can also become graphite with no barrier, which may be too easy, the precursor alone still stops up to 650 °C in rev-vdW-DF2. Other residues, or fragments that don't reach bare C, can still shut the face, so that is no sign of stability either. Near or below the simulated amounts of O*, DFT's layers rebuild the face or react, so their saturation is unsure, and a real face may go on reacting.", "rev-vdW-DF2": 0.0, "r²SCAN+rVV10": 0.0, "optB88-vdW": 0.0, "RPBE": 0.0}, {"member": "SiH3CH3", "note": "As the precursor lands, a ligand already lets go of much of its hold on the metal, so its binding includes that, and its first barriers aren't those of the whole molecule. Whether a search finds such a form is partly chance, and can make similar precursors' binding differ by over 2 eV. The precursor's carbon has no sink in the model's main runs, so any that stays shuts the face, and limits the growth by assumption. A lack of deposition by the precursor alone, or a window's upper end, is therefore no sign that it's stable. In the other limit, if its carbon can also become graphite with no barrier, which may be too easy, the precursor alone still stops up to 650 °C in rev-vdW-DF2. Other residues, or fragments that don't reach bare C, can still shut the face, so that is no sign of stability either.", "rev-vdW-DF2": 0.0, "r²SCAN+rVV10": 0.0, "optB88-vdW": 0.0, "RPBE": 0.0}, {"member": "SiH3Cl", "note": "As the precursor lands, a ligand already lets go of much of its hold on the metal, so its binding includes that, and its first barriers aren't those of the whole molecule. Whether a search finds such a form is partly chance, and can make similar precursors' binding differ by over 2 eV. The precursor's carbon has no sink in the model's main runs, so any that stays shuts the face, and limits the growth by assumption. A lack of deposition by the precursor alone, or a window's upper end, is therefore no sign that it's stable. In the other limit, if its carbon can also become graphite with no barrier, which may be too easy, the precursor alone still stops up to 650 °C in rev-vdW-DF2. Other residues, or fragments that don't reach bare C, can still shut the face, so that is no sign of stability either.", "rev-vdW-DF2": 0.0, "r²SCAN+rVV10": 0.0, "optB88-vdW": 0.0, "RPBE": 0.0}, {"member": "SiH3N(CH3)2", "note": "As the precursor lands, a ligand already lets go of much of its hold on the metal, so its binding includes that, and its first barriers aren't those of the whole molecule. Whether a search finds such a form is partly chance, and can make similar precursors' binding differ by over 2 eV. The precursor's carbon has no sink in the model's main runs, so any that stays shuts the face, and limits the growth by assumption. A lack of deposition by the precursor alone, or a window's upper end, is therefore no sign that it's stable. In the other limit, if its carbon can also become graphite with no barrier, which may be too easy, the precursor alone still stops up to 650 °C in rev-vdW-DF2. Other residues, or fragments that don't reach bare C, can still shut the face, so that is no sign of stability either.", "rev-vdW-DF2": 0.0, "r²SCAN+rVV10": 0.0, "optB88-vdW": 0.0, "RPBE": 0.0}, {"member": "SiH4", "note": "As the precursor lands, a ligand already lets go of much of its hold on the metal, so its binding includes that, and its first barriers aren't those of the whole molecule. Whether a search finds such a form is partly chance, and can make similar precursors' binding differ by over 2 eV. The precursor's carbon has no sink in the model's main runs, so any that stays shuts the face, and limits the growth by assumption. A lack of deposition by the precursor alone, or a window's upper end, is therefore no sign that it's stable. In the other limit, if its carbon can also become graphite with no barrier, which may be too easy, the precursor alone still stops up to 650 °C in rev-vdW-DF2. Other residues, or fragments that don't reach bare C, can still shut the face, so that is no sign of stability either.", "rev-vdW-DF2": 0.0, "r²SCAN+rVV10": 0.0, "optB88-vdW": 0.0, "RPBE": 0.0}, {"member": "SiH4 and then H2", "note": "As the precursor lands, a ligand already lets go of much of its hold on the metal, so its binding includes that, and its first barriers aren't those of the whole molecule. Whether a search finds such a form is partly chance, and can make similar precursors' binding differ by over 2 eV. The precursor's carbon has no sink in the model's main runs, so any that stays shuts the face, and limits the growth by assumption. A lack of deposition by the precursor alone, or a window's upper end, is therefore no sign that it's stable. In the other limit, if its carbon can also become graphite with no barrier, which may be too easy, the precursor alone still stops up to 650 °C in rev-vdW-DF2. Other residues, or fragments that don't reach bare C, can still shut the face, so that is no sign of stability either. Near or below the simulated amounts of O*, DFT's layers rebuild the face or react, so their saturation is unsure, and a real face may go on reacting.", "rev-vdW-DF2": 0.0, "r²SCAN+rVV10": 0.0, "optB88-vdW": 0.0, "RPBE": 0.0}, {"member": "SiHCl3 and then H2", "note": "As the precursor lands, a ligand already lets go of much of its hold on the metal, so its binding includes that, and its first barriers aren't those of the whole molecule. Whether a search finds such a form is partly chance, and can make similar precursors' binding differ by over 2 eV. The precursor's carbon has no sink in the model's main runs, so any that stays shuts the face, and limits the growth by assumption. A lack of deposition by the precursor alone, or a window's upper end, is therefore no sign that it's stable. In the other limit, if its carbon can also become graphite with no barrier, which may be too easy, the precursor alone still stops up to 650 °C in rev-vdW-DF2. Other residues, or fragments that don't reach bare C, can still shut the face, so that is no sign of stability either. Near or below the simulated amounts of O*, DFT's layers rebuild the face or react, so their saturation is unsure, and a real face may go on reacting.", "rev-vdW-DF2": 0.0, "r²SCAN+rVV10": 0.0, "optB88-vdW": 0.0, "RPBE": 0.0}], "agreement": {"margin": 25.0, "all methods but RPBE": {"on_each_member's_sign": {"agree": 0, "disagree": 0, "too_close_to_tell": 12}, "on_each_pair's_order": {"agree": 0, "disagree": 0, "too_close_to_tell": 66}}, "all methods": {"on_each_member's_sign": {"agree": 0, "disagree": 0, "too_close_to_tell": 12}, "on_each_pair's_order": {"agree": 0, "disagree": 0, "too_close_to_tell": 66}}, "r²SCAN+rVV10 against rev-vdW-DF2": {"on_each_member's_sign": {"agree": 0, "disagree": 0, "too_close_to_tell": 12}, "on_each_pair's_order": {"agree": 0, "disagree": 0, "too_close_to_tell": 66}, "mean_difference": 0.0, "mean_absolute_difference_as_percent_of_the_mean_size": null, "mean_absolute_difference_in_changes_between_members_as_percent_of_their_mean_size": null}, "optB88-vdW against rev-vdW-DF2": {"on_each_member's_sign": {"agree": 0, "disagree": 0, "too_close_to_tell": 12}, "on_each_pair's_order": {"agree": 0, "disagree": 0, "too_close_to_tell": 66}, "mean_difference": 0.0, "mean_absolute_difference_as_percent_of_the_mean_size": null, "mean_absolute_difference_in_changes_between_members_as_percent_of_their_mean_size": null}, "RPBE against rev-vdW-DF2": {"on_each_member's_sign": {"agree": 0, "disagree": 0, "too_close_to_tell": 12}, "on_each_pair's_order": {"agree": 0, "disagree": 0, "too_close_to_tell": 66}, "mean_difference": 0.0, "mean_absolute_difference_as_percent_of_the_mean_size": null, "mean_absolute_difference_in_changes_between_members_as_percent_of_their_mean_size": null}}}]}